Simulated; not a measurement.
{"title": "A molecule parts over two of the surface's atoms (the etchant: HF; the proton's relay: none; the surface: GaAs(100)-(2×2), ending in As dimers with one H each; the earlier steps: 1 × HF on one As; the atoms to which its halves are drawn: Ga and AsH₂)", "sort": "a molecule parts over two of the surface's atoms", "series": [{"series": "A molecule parts over two of the surface's atoms (the etchant: HF; the proton's relay: none; the earlier steps: 1 × HF on one anion; the atoms to which its halves are drawn: a cation and AsH₂)", "what_changes": "the surface and its site", "here": "GaAs(100)-(2×2), ending in As dimers with one H each; Ga and AsH₂"}, {"series": "A molecule parts over two of the surface's atoms (the etchant: HX; the proton's relay: none; the surface: GaAs(100)-(2×2), ending in As dimers with one H each; the earlier steps: 1 × HX on one As; the atoms to which its halves are drawn: Ga and AsH₂)", "what_changes": "the halogen X", "here": "F"}], "method": "The structures were to be converged with r²SCAN+rVV10 on a slab, in the DFT code, after any search for them with a learned potential.", "no_result": "The step wasn't searched, since the relaxed surface has no open Ga and AsH₂ side by side at the reacting atom. That is a limit of the search, and doesn't show that the step can't happen.", "run_times": ["search for the lowest product with the learned potential PET-MAD and D3(BJ) (82 atoms): 259 s on 16 vCPUs (AMD EPYC).", "r²SCAN+rVV10 relaxation, with the learned potential PET-MAD choosing the steps, 4 runs (80 to 82 atoms): 109 to 218 s each on 16 vCPUs (AMD EPYC, Intel Xeon, Intel Xeon 6975P-C).", "r²SCAN+rVV10 single point, with a search for lower electronic states, 4 runs (80 to 82 atoms): 194 to 354 s each on 16 vCPUs (AMD EPYC, Intel Xeon).", "r²SCAN+rVV10 relaxation of a molecule in the DFT code, with the learned potential PET-MAD choosing the steps (2 atoms): 11 s on 8 vCPUs (AMD EPYC).", "r²SCAN+rVV10 single point of a molecule in the DFT code, with a search for lower electronic states (2 atoms): 17 s on 8 vCPUs (AMD EPYC).", "relaxations with the learned potential PET-MAD and D3(BJ) (82 atoms): 108 s on 8 vCPUs (Intel Xeon)."]}